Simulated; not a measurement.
{"formula": "La7Pt16", "space_group": "I-42m", "property": "plasma frequency and Fermi velocity", "method": {"name": "r²SCAN", "program": "The DFT code and BoltzTraP2 26.3.1", "known_error": "In our tests on 28 metals, its plasma frequencies missed the measured ones by 13% in the median and were mostly too high, most of all in the magnets Fe and FeSn, at 1.7 and 2.6 times the measured."}, "notes": ["BoltzTraP2 interpolated the bands from 301 irreducible k-points. The sums over the Fermi surface are at 300 K, without spin–orbit coupling. The plasma frequency is Drude's, unscreened. All electrons are taken to have one mean free path λ, which isn't calculated. Correlations that make electrons heavier are left out."], "values": {"plasma_frequency_eV": 2.41, "rms_fermi_velocity_1e5_m_per_s": 2.7, "resistivity_times_mean_free_path_1e-16_ohm_m2": 25.8, "lowest_plasma_frequency_eV": 1.99, "highest_plasma_frequency_eV": 2.59, "resistivity_times_mean_free_path_along_best_axis_1e-16_ohm_m2": 22.6, "resistivity_times_mean_free_path_along_worst_axis_1e-16_ohm_m2": 36.1}, "structure": {"cell": {"a": 7.813, "c": 15.566}, "sites": [["La", "2a", 0, 0, 0], ["La", "4d", 0, 0.5, 0.25], ["La", "8i", 0.2077, 0.2077, 0.3936], ["Pt", "8i", 0.1207, 0.1207, 0.1862], ["Pt", "8i", 0.133, 0.133, 0.6944], ["Pt", "16j", 0.1193, 0.3699, 0.0649]], "relaxed_in": "r²SCAN", "starting_structure": "a guess, made by putting other elements into another crystal's structure, and relaxing or resizing it with learned potentials"}, "ground_state": {"method": "r²SCAN", "program": "dft", "energy_above_hull_meV_per_atom": 0, "magnetic_order": "none"}, "notes_on_the_results": {"notes": ["The plasma frequency is 2.59 eV in the ab plane and 1.99 along c, with a root mean square of 2.41. On their own k-mesh, these sums have 0.63 states per eV and atom at the Fermi level.", "The resistivity times λ is 22.6 × 10⁻¹⁶ Ω m² in the ab plane and 36.1 along c, with a harmonic mean of 25.8."]}, "run_times": {"this_property": ["r²SCAN single point with band energies, 7 runs (23 atoms, 5×5×5 k-mesh): from 42 s (bands at 20 k-points) to 7.8 min (bands at 301 k-points) on 16 vCPUs, summing to 26 min.", "BoltzTraP2, band interpolation and Boltzmann transport, 4 runs (23 atoms, 11 bands): from 3 s (114 irreducible k-points) to 5 s (301 irreducible k-points) on 4 vCPUs (AMD EPYC), summing to 16 s.", "Together these used 7.0 vCPU-hours."]}}